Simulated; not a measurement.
{"formula": "LaTiTa3O11", "space_group": "C2", "property": "band gap", "method": {"name": "HSE06, without phonons or spin–orbit coupling, but for the values that name the coupling", "program": "dft"}, "notes": ["HSE06's band edges were sought on its k-mesh, at points where the ground state's bands lie at or near their edges, and where its own levels pointed to a narrower gap. So a place that symmetry doesn't fix is usually taken from those bands, and is only rough.", "The change that spin–orbit coupling makes to the gap is from HSE06 made self-consistent with it.", "Coordinates of k are in the reciprocal axes of the conventional cell."], "structure": {"cell": {"a": 6.113, "b": 10.95, "c": 12.292, "beta": 90.24}, "sites": [["La", "2a", 0, 0, 0], ["La", "2b", 0, 0.3336, 0.5], ["Ti", "4c", 0.168, 0.4944, 0.2512], ["Ta", "2a", 0, 0.3356, 0], ["Ta", "2b", 0, 0.0024, 0.5], ["Ta", "4c", 0.1335, 0.1627, 0.2487], ["Ta", "4c", 0.1771, 0.8409, 0.2504], ["O", "4c", 0.0028, 0.9938, 0.7867], ["O", "4c", 0.0077, 0.3313, 0.2864], ["O", "4c", 0.1018, 0.1928, 0.0924], ["O", "4c", 0.1062, 0.1368, 0.4085], ["O", "4c", 0.1079, 0.7721, 0.7478], ["O", "4c", 0.1242, 0.5394, 0.7517], ["O", "4c", 0.1543, 0.4483, 0.0948], ["O", "4c", 0.1591, 0.8822, 0.4068], ["O", "4c", 0.2319, 0.1641, 0.7497], ["O", "4c", 0.2369, 0.8477, 0.0924], ["O", "4c", 0.2414, 0.4818, 0.4049]], "relaxed_in": "r²SCAN", "starting_structure": "a guess, made by putting other elements into another crystal's structure, and relaxing or resizing it with learned potentials"}, "values": {"band_gap_eV": 4.58, "gap_type": "indirect", "valence_top_at": "zone-boundary point k = (0, 0, 0.5)", "conduction_bottom_at": "near k = (0.15, 1, −0.18)", "least_direct_gap_eV": 4.63, "least_direct_gap_at": "near k = (0.28, 0, −0.25)", "band_gap_with_spin_orbit_eV": 4.48, "least_direct_gap_with_spin_orbit_eV": 4.6}, "ground_state": {"method": "r²SCAN", "program": "dft", "energy_above_hull_meV_per_atom": 0, "band_gap_eV": 3.4, "band_gap_with_spin_orbit_eV": 3.33, "magnetic_order": "none"}, "notes_on_the_results": {"on_the_method": {"known_error": "In our tests on 35 oxides of early transition metals to which it gave over 4 eV, HSE06's gap was always wider than the measured one, mostly an edge of absorption, by 1.0 eV on average."}}, "run_times": {"this_property": ["HSE06 single point with band energies, 2 runs (32 atoms): 36 s (12 k-points, bands at 3 k-points) and 58 s (18 k-points, bands at 6 k-points) on 16 vCPUs (AMD EPYC).", "HSE06+SOC single point with band energies (32 atoms, 12 k-points, bands at 3 k-points): 3.1 min on 32 vCPUs (AMD EPYC).", "Together these used 2.1 vCPU-hours."]}}